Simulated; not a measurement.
{"film": "amorphous Ga–Zn oxide (Ga:Zn = 2:1)", "defect": "one added F", "series": "Added F atoms in amorphous Ga–Zn oxide (Ga:Zn = 2:1), from site to site", "method": "Plane-wave PAW DFT in our DFT code, at the one k-point (¼, ¼, ¼) and at the film's own fixed lattice. r²SCAN found the structures, with the middle of a smooth cutoff at 330 eV in the searches and then at 540 eV. HSE06, DD-PBE0 and HISS are single points at those structures, at 510 eV. DD-PBE0 has 1/ε∞ = 0.313 of exact exchange, by the film's calculated ε∞, and HISS is a double range-separated hybrid. An even number of electrons was relaxed without spin, and then tested for a lower magnetic state in r²SCAN, but not in the hybrids. \"HSE06, relaxed\" is no single point, but has each structure converged again in HSE06. At each charge DFT relaxed starting structures about the site. Where a first round of those gave a form of the wanted sort, with an even number of electrons, a learned potential proposed more. The lowest form of that sort was taken, which needn't be the lowest in the cell. Where hops were searched, it then settled, step by step, into any lower minimum that it reaches with its charge kept, either over less than 0.2 eV or, if that minimum is no hop away, by a way no higher than its lowest hop. The film wasn't annealed about it. Only the ion F⁻ was searched, between the film's atoms or in the place of an O that it pushes out. The first starts lay within about 3.5 Å of the chosen O, and were followed wherever they relaxed to. A hop moves the defect by over 1.5 Å, or changes which anions are bonded to each other. It keeps its charge all the way, and in r²SCAN has a barrier back of at least 0.15 eV. Ways on which the charge leaves for a band weren't aimed at, and don't count. A move of under 2.5 Å counts only if the ion both loses a metal and gains one. Changing places with an O was hardly searched. A hop may only cross the void that it's in, and leaving that can take several times as much, so the lowest doesn't show how mobile it is. A hop's barrier is r²SCAN's highest saddle over the start, with no zero-point energy or correction for images. Where it has several, those within 0.1 eV of that one were tested too, and some lower ones, as where its prefactor is large. Its rate adds the waiting time over any of them that lengthens the wait by a quarter or more in some method. An untested one may still be the slowest. A rate is along that one way, and counts no time in any minimum but the start. A hop's end may fall further. A single hop may be undone, so these aren't the activation energies of diffusion. Climbing-image nudged elastic bands (NEBs) ran towards the likeliest neighbouring minima. A saddle was sought at each hump, and any that converged was relaxed down both sides, until saddles, or NEBs with no hump, joined the two ends, or a few rounds had run. The lowest hops found are given, with each sort of end in turn. Rates are from harmonic transition-state theory with quantum modes and no thermal expansion, times Skodje and Truhlar's tunnelling factor for a parabolic barrier. A prefactor is one saddle's rate divided by exp(−barrier/kT), so it includes the zero-point energy, which the barrier leaves out. Every method's rate has r²SCAN's prefactor, in which any other mode within 15 cm⁻¹ of zero counts as 15. The modes are the whole cell's, at the lower cutoff. Structures and charges are r²SCAN's. A way that was still unjoined after a few rounds of NEBs was dropped, unless those put it under every joined hop, in which case more were run. In, Ga and Zn count as bonded to O, F or N within 2.65, 2.35 and 2.5 Å, and to Cl within 0.35 more. Two anions are bonded within 2.1 Å, or 2.3 with Cl. A metal's count of O leaves out an added O₂. Its bond to O is broken or made if it passes that length by 0.15 Å on both sides.", "film's_making": "The film is modelled by 8 cubic, periodic and stoichiometric cells of 168 atoms, with no surface and no hydrogen of their own. A learned potential cooled each from a melt, at 10 K/ps from 1,900 to 700 K, at no pressure. r²SCAN relaxed the cells to zero pressure, though a cube keeps a shear stress of about 1 GPa, and aged them: it put a vacancy (neutral, and +2) or a proton at each O, or a hydride beside each metal atom, relaxed, undid that and relaxed again, and kept any form that was over 0.04 eV lower with no O–O or metal–metal bond. A wider search can still find lower ones. A sputtered or ALD film isn't made so, and its structure may differ.", "known_errors": "At 14 sites of seven such defects in two compositions, r²SCAN's search was repeated with about twice the starts and paths. Two, of F and Cl in an O's place, found lower starts and hadn't ended. Of the others' 14 lowest barriers, eight stayed within 0.05 eV, and six fell, by 3 to 23%, so a lower hop is often missed. Converged again in cells four times as large, in r²SCAN at the lower cutoff, 13 barriers moved by 0.06 eV (root mean square; 4% of their mean), and one of them by about 20%. Another, which moves 26 atoms, didn't converge there. At the same structures, 94 r²SCAN barriers, none of them O₂'s, differed in VASP by 0.05 eV (root mean square; 4% of their mean), and the oxide ion's by 9%. Against the RPA at the same structures, 131 barriers of F, Cl, N₂ and the oxide ion differed by 8% in r²SCAN, 4% in HSE06, 5% in DD-PBE0 and 14% in HISS (root mean squares, over their mean of 1.3 eV). These defects' prefactors weren't tested, and nor was the harmonic approximation.", "lab_check": "We know of no measured barrier or rate that is surely this defect's, so these values are unchecked.", "cell": {"atoms": "Ga48 Zn24 O96", "side_Å": 12.77, "film's_density_g/cm³": 5.08}, "site": "cell 2, site 156, an O that was chosen at random, apart from its cell's others", "charges": [{"charge": "−1", "start": {"it_is": "a fluoride ion", "its_anions": [{"atom": "F", "its_metals_(and_how_many_O_each_has)": "Zn at 1.97 Å (3 O), Ga at 2.09 Å (4 O)", "Bader_charge_e": -0.81}]}, "search": "42 relaxations at neighbouring places, 38 NEBs and 47 saddles, some of which may be the same", "hops": [{"hop": "F moves to another place", "its_move_Å": 2.87, "its_metals": {"kept": "Ga", "lost": "Zn", "gained": "Zn2"}, "saddles_on_the_way": 2, "film's_change": {"furthest_move": "F by 2.87 Å", "move_over_0.5_Å": "1 F and 2 O", "bonds_broken": "2 Zn–O", "bonds_made": "1 Ga–O and 1 Zn–O"}, "saddle": {"its_unstable_mode_moves_most": "F", "its_anions": [{"atom": "F", "its_metals_(and_how_many_O_each_has)": "Ga at 1.85 Å (4 O), Zn at 1.95 Å (3 O)", "Bader_charge_e": -0.81}], "atoms_within_3.5_Å_of_the_moving_F_xyz": "F 0.00 0.00 0.00; Ga -1.43 -0.18 1.16; Zn 1.49 0.52 -1.14; O 1.80 -1.33 -1.06; O -2.15 1.24 0.17; Zn 0.75 -2.41 0.14; O -0.64 -1.96 1.58; O -0.59 0.47 2.66; O 0.60 1.35 -2.62; Zn -2.42 0.77 -1.73; O 2.75 1.47 -0.05; O -1.47 -0.75 -2.80; O -0.74 -3.31 -0.76; O -3.09 -1.23 1.09", "imaginary_wavenumber_cm⁻¹": 90}, "end": {"it_is": "a fluoride ion", "its_anions": [{"atom": "F", "its_metals_(and_how_many_O_each_has)": "Ga at 1.91 Å (4 O), Zn at 2.16 Å (4 O), Zn at 2.18 Å (4 O)", "Bader_charge_e": -0.81}]}, "end_over_the_start_eV": {"r²SCAN": 0.09, "HSE06": 0.13, "DD-PBE0": 0.14, "HISS": 0.16, "HSE06, relaxed": 0.14}, "barrier_eV": {"r²SCAN": 0.26, "HSE06": 0.19, "HSE06, relaxed": 0.2}, "barrier's_range_across_methods": {"eV": 0.25, "percent_of_their_mean": 162}, "repeats": [{"method": "Exact exchange with RPA correlation in our DFT code, on r²SCAN's orbitals, with a screening cutoff of 200 eV and at the same k-point and structures. The program warns of so coarse a mesh, but in one InGaZnO₄ cell a 2×2×2 one moved a level and two barriers of vacancies or H by under 0.01 eV (about 1% of a barrier).", "barrier_eV": 0.23}], "zero-point_change_eV": 0.06, "other_saddles_that_slow_it": [{"over_r²SCAN's_highest_eV": {"r²SCAN": -0.05, "HSE06": 0.02, "DD-PBE0": 0.08, "HISS": 0.16}, "imaginary_wavenumber_cm⁻¹": 66, "zero-point_change_eV": 0.01, "prefactor_THz": {"100 °C": 1.9, "250 °C": 2.1, "400 °C": 2.2}}], "rates": {"100 °C": {"prefactor_THz": 0.14, "log10_of_the_rate_per_second": {"r²SCAN": 7.6, "HSE06": 8.6, "DD-PBE0": 9.4, "HISS": 9.9, "HSE06, relaxed": 8.4}, "range_in_decades": 2.4}, "250 °C": {"prefactor_THz": 0.2, "log10_of_the_rate_per_second": {"r²SCAN": 8.7, "HSE06": 9.4, "DD-PBE0": 10.0, "HISS": 10.6, "HSE06, relaxed": 9.3}, "range_in_decades": 1.8}, "400 °C": {"prefactor_THz": 0.23, "log10_of_the_rate_per_second": {"r²SCAN": 9.4, "HSE06": 9.9, "DD-PBE0": 10.4, "HISS": 10.9, "HSE06, relaxed": 9.8}, "range_in_decades": 1.5}}, "notes": ["In HISS there is little or no barrier back, so the end wouldn't last.", "Its rates count the other saddle given too, while the barrier and the prefactor beside them are those of r²SCAN's highest alone. A height over it is from single points at both saddles, as the search left them, with spin tested only at a narrow gap. Relaxed HSE06 takes HSE06's."]}, {"hop": "F moves to another place", "its_move_Å": 2.85, "its_metals": {"kept": "Ga", "lost": "Zn", "gained": "Ga"}, "saddles_on_the_way": 1, "film's_change": {"furthest_move": "F by 2.85 Å", "move_over_0.5_Å": "1 F, 4 O and 1 Ga", "bonds_broken": "1 Ga–O and 2 Zn–O", "bonds_made": "2 Ga–O and 2 Zn–O"}, "saddle": {"its_unstable_mode_moves_most": "F", "its_anions": [{"atom": "F", "its_metals_(and_how_many_O_each_has)": "Ga at 2.12 Å (4 O), Zn at 2.13 Å (4 O)", "Bader_charge_e": -0.81}], "atoms_within_3.5_Å_of_the_moving_F_xyz": "F 0.00 0.00 0.00; Ga 0.30 -0.16 2.09; Zn 0.85 -1.27 -1.48; Ga -1.78 1.56 0.27; O -0.75 1.34 1.85; O -1.12 -1.92 -1.31; O -0.50 -1.79 1.87; O 1.17 2.02 -1.45; O 2.67 -0.52 -0.72; Ga -1.32 -2.46 0.37; O -1.73 1.97 -1.51; Zn -0.20 1.26 -2.76; O 2.18 -0.30 2.11; Ga 2.75 1.30 -0.93; O 0.61 -0.56 -3.33", "imaginary_wavenumber_cm⁻¹": 109}, "end": {"it_is": "a fluoride ion", "its_anions": [{"atom": "F", "its_metals_(and_how_many_O_each_has)": "Ga at 1.91 Å (4 O), Ga at 2.02 Å (4 O)", "Bader_charge_e": -0.81}]}, "end_over_the_start_eV": {"r²SCAN": 0.02, "HSE06": 0.01, "DD-PBE0": 0.0, "HISS": -0.03, "HSE06, relaxed": 0.02}, "barrier_eV": {"r²SCAN": 0.88, "HSE06": 0.93, "DD-PBE0": 0.97, "HISS": 1.02, "HSE06, relaxed": 0.94}, "barrier's_range_across_methods": {"eV": 0.14, "percent_of_their_mean": 14}, "zero-point_change_eV": -0.03, "rates": {"100 °C": {"prefactor_THz": 40.0, "log10_of_the_rate_per_second": {"r²SCAN": 1.7, "HSE06": 1.1, "DD-PBE0": 0.5, "HISS": -0.2, "HSE06, relaxed": 1.0}, "range_in_decades": 1.8}, "250 °C": {"prefactor_THz": 37.0, "log10_of_the_rate_per_second": {"r²SCAN": 5.1, "HSE06": 4.6, "DD-PBE0": 4.3, "HISS": 3.7, "HSE06, relaxed": 4.5}, "range_in_decades": 1.3}, "400 °C": {"prefactor_THz": 36.0, "log10_of_the_rate_per_second": {"r²SCAN": 6.9, "HSE06": 6.6, "DD-PBE0": 6.3, "HISS": 5.9, "HSE06, relaxed": 6.5}, "range_in_decades": 1.0}}}], "barriers_of_the_other_hops_that_were_found,_in_r²SCAN_at_the_lower_cutoff_eV": [1.43, 1.55, 2.03, 2.29], "notes": ["While its hops were searched, it settled 0.07 eV under the first search's lowest form, in r²SCAN, and they start from there.", "r²SCAN's search also met a minimum 0.48 eV under the start, with the defect 5.7 Å away and 31 of the atoms moved by over 0.5 Å. That may be a gain of the film's own."]}], "note_on_the_runs": "A run of rough relaxations has up to four, with the time of all and the steps of the longest.", "run_times": ["rough r²SCAN relaxations of a search, in our DFT code, 12 runs (169 atoms): 162 to 1,019 s each on 4 vCPUs (AMD EPYC, Intel Xeon).", "rough r²SCAN bands, with their saddles and descents, in our DFT code, 38 runs (169 atoms): 436 to 4,068 s each on 4 vCPUs (AMD EPYC, AMD EPYC 9755, Intel Xeon).", "r²SCAN saddle search and single point, in our DFT code, 2 runs (169 atoms): 275 to 349 s each on 8 vCPUs (AMD EPYC 9755).", "single points in HSE06, DD-PBE0, HISS, with the search for lower states, in our DFT code, 4 runs (169 atoms): 38 to 39 s each on one H100.", "HSE06 saddle search and single point, in our DFT code, 2 runs (169 atoms): 25 s each on one H100.", "r²SCAN relaxation and single point, in our DFT code, 2 runs (169 atoms): 217 to 287 s each on 8 vCPUs (AMD EPYC 9755).", "HSE06 relaxation and single point, in our DFT code, 2 runs (169 atoms): 21 s each on one H100.", "the whole cell's rough r²SCAN force constants, by finite differences, in our DFT code, 4 runs (169 atoms): 198 to 255 s each on one H100.", "single point with r²SCAN, then the RPA, in our DFT code, 2 runs (169 atoms): 86 to 93 s each on one H100.", "single points in r²SCAN, HSE06, DD-PBE0, HISS, with the search for lower states, in our DFT code, 2 runs (169 atoms): 50 to 51 s each on one H100."]}